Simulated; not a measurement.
{"series": "Al clusters on W(110), with half a layer of O in threefold hollows (2×1)", "what_changes": "the number of atoms", "about": "These values are gathered from the members' own records, and the series may have further members that aren't given here. A pair of members is compared in the methods that have both. The methods disagree on it if two put it in opposite orders, each by more than any stated margin, and it's otherwise too close to tell if one is within that margin. Signs are counted likewise. A percentage is null where the mean size is within the margin. Agreement between methods doesn't show that they're right.", "quantities": [{"quantity": "energy per atom over the bulk metal, in eV", "methods_and_checks": ["Slab DFT in our DFT code, on the lowest flat and heaped clusters that a search with learned potentials and DFT found. Each semilocal method relaxed those, and any hybrid's or VASP's values are single points. A positive binding is a gain. One that breaks or much stretches a bond of the slab counts as reacted, and is used only where no other was found, or where most clusters react. A cluster is heaped if an atom sits on top of others, or stands over 1.2 Å above one and clearly further from the slab, so an upright one counts. Any other is called flat, and can be tilted, puckered or even three-dimensional. Either may be a saddle. This method missed our own marks against measurements. In r²SCAN+rVV10, dimers' binding on metals had a median error of 47% (0.09 eV; always guessing the measured median gives 34%), too strong in 6 of 14, with the right sign in 10 of 11 changes over 0.1 eV. Lone atoms' binding, nearly all on metals, had a median error of 26% (0.53 eV; always guessing the measured median gives 15%), too strong in 21 of 26, with the right sign in 48 of 62 changes over 0.1 eV. Whether the flat cluster of six is the lower gave the observed wetting in 50 of 59 pairs, and wrongly said 'wets' in 9 and 'does not wet' in 0, while guessing that metals alone are wetted gets 50. No nitride, silica or passivated face was among these. The search can miss a form's lowest cluster, and the slab, its mesh or a sheet's cell can be too small. A search of twice the effort from another seed, on 25 random pairs whose surface mostly stays intact, ended over 0.1 eV lower for 8 of 129 structures and as much higher for 1 (by at most 1.2 eV, or 11% of that one's binding against free atoms). It found 6 forms that the first hadn't, and missed 3. With a denser mesh (and a metal one layer thicker) or a wider sheet, the binding per atom of 12 clusters of four against free atoms moved by at most 0.09 eV (2%). Heaped less flat moved by at most 0.11 eV (10% of its mean size), but for one case whose new search missed the lowest heap, by 2.0 eV."], "members": [{"member": "2 atoms", "note": "The surface reacts, and a lower structure may well have been missed.", "r²SCAN+rVV10": -0.23, "RPBE": -0.18, "PBEsol": -0.13}, {"member": "3 atoms", "note": "The surface reacts, and a lower structure may well have been missed.", "r²SCAN+rVV10": -0.37, "RPBE": -0.37, "PBEsol": -0.23}], "agreement": {"margin": 0.04, "all methods": {"on_each_member's_sign": {"agree": 2, "disagree": 0}, "on_each_pair's_order": {"agree": 1, "disagree": 0}}, "RPBE against r²SCAN+rVV10": {"on_each_member's_sign": {"agree": 2, "disagree": 0}, "on_each_pair's_order": {"agree": 1, "disagree": 0}, "mean_difference": 0.025, "mean_absolute_difference_as_percent_of_the_mean_size": 8.3, "mean_absolute_difference_in_changes_between_members_as_percent_of_their_mean_size": 35.7}, "PBEsol against r²SCAN+rVV10": {"on_each_member's_sign": {"agree": 2, "disagree": 0}, "on_each_pair's_order": {"agree": 1, "disagree": 0}, "mean_difference": 0.12, "mean_absolute_difference_as_percent_of_the_mean_size": 40.0, "mean_absolute_difference_in_changes_between_members_as_percent_of_their_mean_size": 28.6}}}]}